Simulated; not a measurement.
{"formula": "CaAgAl2", "space_group": "R-3m", "property": "plasma frequency and Fermi velocity", "method": {"name": "r²SCAN", "program": "The DFT code and BoltzTraP2 26.3.1", "known_error": "In our tests on 28 metals, its plasma frequencies missed the measured ones by 13% in the median and were mostly too high, most of all in the magnets Fe and FeSn, at 1.7 and 2.6 times the measured."}, "notes": ["BoltzTraP2 interpolated the bands from 663 irreducible k-points. The sums over the Fermi surface are at 300 K, without spin–orbit coupling. The plasma frequency is Drude's, unscreened. All electrons are taken to have one mean free path λ, which isn't calculated. Correlations that make electrons heavier are left out."], "caution": "The crystal's structure or ground state is in some doubt; see the notes after the results.", "values": {"plasma_frequency_eV": 4.36, "rms_fermi_velocity_1e5_m_per_s": 6.33, "resistivity_times_mean_free_path_1e-16_ohm_m2": 17.9, "lowest_plasma_frequency_eV": 3.72, "highest_plasma_frequency_eV": 4.65, "resistivity_times_mean_free_path_along_best_axis_1e-16_ohm_m2": 16.4, "resistivity_times_mean_free_path_along_worst_axis_1e-16_ohm_m2": 22.0}, "structure": {"cell": {"a": 5.587, "c": 26.81}, "sites": [["Ca", "3a", 0, 0, 0], ["Ca", "6c", 0, 0, 0.1435], ["Ag", "3b", 0, 0, 0.5], ["Ag", "6c", 0, 0, 0.3352], ["Al", "18h", 0.1644, 0.8356, 0.2512]], "relaxed_in": "r²SCAN", "starting_structure": "a guess, made by putting other elements into another crystal's structure, and relaxing or resizing it with learned potentials"}, "ground_state": {"method": "r²SCAN", "program": "dft", "energy_above_hull_meV_per_atom": 1, "magnetic_order": "none"}, "notes_on_the_results": {"notes": ["The plasma frequency is 4.65 eV in the ab plane and 3.72 along c, with a root mean square of 4.36. On their own k-mesh, these sums have 0.37 states per eV and atom at the Fermi level.", "The resistivity times λ is 16.4 × 10⁻¹⁶ Ω m² in the ab plane and 22.0 along c, with a harmonic mean of 17.9.", "The remaining notes are on the crystal's structure and ground state.", "Learned potentials relaxed some other structures of this formula and put them higher, and DFT didn't calculate them, so one may still be lower."]}, "run_times": {"this_property": ["r²SCAN single point with band energies (12 atoms, 196 k-points, bands at 42 k-points): 15 s on 4 vCPUs (AMD EPYC).", "r²SCAN single point with band energies, 6 runs (12 atoms, 196 k-points): from 10 s (bands at 98 k-points) to 24 s (bands at 320 k-points) on 16 vCPUs, summing to 1.9 min.", "BoltzTraP2, band interpolation and Boltzmann transport, 4 runs (12 atoms): from 5 s (5 bands, 42 irreducible k-points) to 9 s (6 bands, 663 irreducible k-points) on 4 vCPUs (Intel Xeon), summing to 27 s.", "Together these used 33 vCPU-minutes."]}}